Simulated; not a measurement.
{"property": "local vibrational modes of a defect", "host": "hafnon, HfSiO₄", "formula": "HfSiO4", "defect": "P on a site of Si paired with a vacancy of Si", "symbol": "P_Si–v_Si", "charge": "-3", "space_group_of_the_host": "I4_1/amd", "series": ["Local modes of P on a site of Si paired with another defect, in hafnon, HfSiO₄", "Local modes of P_Si–v_Si in hafnon, HfSiO₄, by charge", "Local modes of P_Si–v_Si(-3) across hosts"], "method": "Every value is calculated by DFT, and not measured, in the plane-wave PAW program VASP 6.6.1, and is in the meta-GGA r²SCAN unless it's under another method's name. The cell has 96 sites, on the lattice of r²SCAN in our DFT code, with one mean-value k-point, a cutoff of 500 eV and the PAW files Hf_sv_GW, O_GW_new, P_GW and Si. Its charge has a uniform background, and its forces no correction for that. Each run began with a rough one in PBEsol, from neutral atoms, whose mismatch in charge can set off a BRMIX warning there. The form and spin that it starts from were the lowest at this charge in HSE06, in a search of many sites, shapes and spins in our DFT code, on an earlier build, in which this charge is stable for some Fermi levels. That leaves out states whose carrier spreads into the host's bands. Such a search misses a lower form in about 4% of cases. r²SCAN relaxed that start, and moved the light atom (P#1) by ±0.02 Å along three axes. The other force constants began as the perfect supercell's in r²SCAN, with guessed springs for new bonds. Those that a local mode needs were then calculated, by further moves along it, until at least 95% of it lay along calculated moves. That analysis is by our own code. To compare methods, the screened hybrid HSE06 and the GGAs PBEsol and RPBE were each set to relax the defect in that cell, and to move it there along the highest of those modes, up to three (only the highest of a degenerate set), allowing for a small change in their shape. All keep that one lattice. Each method's own would change its values. There is no dispersion term, spin–orbit coupling, temperature or zero-point expansion of the lattice.", "lab_check": "For modes of heavier atoms, r²SCAN passed a check against 45 measured lines in semiconductors, with none in an oxide. It found no mode for one. Its harmonic values of the rest were 2.0% off on average and 9% at worst, and its changes between defects in one host were 8% off, with the right sign in 269 of the 270 that were over 3%. HSE06 was about 2% off, and PBEsol and RPBE 3 to 4% too low. Over both H and heavier atoms, 45 isotope shifts were 4.6% off. Most of the measured lines were read in abstracts, reviews and tables, and no mode in a gap of the host's bands was among them.", "known_error": "In 95 defects in oxides, nitrides and other crystals with wide gaps, a cell of about twice this size changed local modes by 0.5% on average and 2.6% at most, but for one that relaxed otherwise. A 2×2×2 k-mesh changed those of about 120 defects by 0.2% on average and 3% at most. Harder PAW files at 950 eV changed 115 defects' modes by 0.5% on average and 7% at most. Moving every atom changed three defects' by at most 0.2%. A mode near a band's edge can count as local in one cell and not in another, and one can be missed if it's weakly localised, above all in a gap, or if it lies mostly on a displaced neighbour. Under 1,000 cm⁻¹ HSE06's values, which come from its forces, are now and then rough. ", "definitions": "A local mode here lies outside the perfect crystal's phonon bands (over 1% above their top, or in a gap and 2.5% clear of them), and has at least 30% of its kinetic energy on the light atoms and their neighbours. The defect's other atoms may have modes of their own, which are given apart, and only where they were calculated and lie over 2% above the bands. The point group is that of the atoms within about 3 Å of the defect, to 0.05 Å. Modes that it makes degenerate are given as one, at their mean, since the cell's shape and its k-points can split them, and can lower the point group too. Wavenumbers are harmonic unless they're called anharmonic, and are for each element's commonest isotope. Whether a mode shows in infrared absorption or Raman scattering isn't calculated. A light atom's force constants and own wavenumbers are with every other atom held, along its three principal axes, and aren't lines of a spectrum. Its quartiles are those of the wavenumbers among which its kinetic energy along that axis is shared once all atoms move. Inside the host's bands these are rough, since they rest mostly on the perfect crystal's force constants, and are no sharp lines. A small v is a vacancy.", "notes": ["In the search r²SCAN preferred a somewhat different structure, so in r²SCAN this one may be metastable."], "structure_in_r²SCAN": {"shape": "One Si lies between the sites, with 6 O at 1.80 to 1.81 Å. One P lies on a 4-fold site of Si, with 4 O at 1.53 to 1.54 Å. A 4-fold site of Si is empty, 1.81 Å from the Si and 5.53 Å from the P. A 4-fold site of Si is empty, 1.81 Å from the Si and 3.61 Å from the P. The two empty sites are 3.61 Å apart. Those two atoms are 4.30 Å apart.", "point_group": "C1", "atoms_Å": {"P#1": "0.000 0.000 0.000", "O#2": "1.182 -0.036 -0.968", "O#3": "-0.023 -1.174 0.987", "O#4": "0.018 1.155 1.012", "O#5": "-1.168 0.043 -0.997", "Si#6": "1.647 3.291 -2.227"}, "largest_force_left_eV/Å": 0.007}, "electrons_in_r²SCAN": {"net_spin_μB": 0, "least_gap_within_one_spin_at_the_k_point_eV": 4.93, "energies_of_other_net_spins_above_it_unrelaxed_eV": {"2 μB": 5.16}}, "top_of_the_host's_phonon_bands_in_r²SCAN": "1117 cm⁻¹, from the force constants of a perfect cell of 180 sites. Those lack the long-range field of the longest longitudinal optical waves, which may lie higher, or in a gap. Without that field a gap among the optical bands can also close, and a mode in it then isn't listed.", "local_modes": [{"r²SCAN_wavenumber_cm⁻¹": 1155, "degeneracy": 1, "lies": "3% above the host's phonon bands, but so near them that the longest longitudinal optical waves, which the cell lacks, may reach it", "shares_of_its_kinetic_energy": {"P#1": 0.32, "O#2": 0.16, "O#3": 0.12, "O#4": 0.11, "O#5": 0.09}, "moves_for_a_longest_of_1": {"P#1": "-0.10 -0.01 1.00", "O#2": "0.81 -0.01 -0.57", "O#3": "0.02 0.69 -0.49", "O#4": "0.00 -0.67 -0.48", "O#5": "-0.61 0.02 -0.45", "Si#6": "0.01 0.05 0.02"}, "changes_of_bonds_with_those_moves": {"P#1–O#2": 1.7, "P#1–O#3": -1.49, "P#1–O#4": -1.47, "P#1–O#5": 1.33}, "direction_of_P#1's_move": "6° from the c axis", "by_method_cm⁻¹": {"r²SCAN": 1155, "HSE06": 1166, "PBEsol": 1134, "RPBE": 1142}, "methods'_range_as_%_of_their_mean": 2.8}], "light_atoms_in_r²SCAN": [{"atom": "P#1", "neighbours_Å": {"O#2": 1.529, "O#3": 1.534, "O#4": 1.536, "O#5": 1.536}, "principal_axes": [{"axis": "-0.05 0.01 1.00", "force_constant_eV/Å²": 76.7, "own_wavenumber_cm⁻¹": 820, "quartiles_cm⁻¹": [380, 690, 1160]}, {"axis": "0.98 -0.20 0.06", "force_constant_eV/Å²": 59.1, "own_wavenumber_cm⁻¹": 721, "quartiles_cm⁻¹": [310, 550, 1060]}, {"axis": "0.20 0.98 0.00", "force_constant_eV/Å²": 56.9, "own_wavenumber_cm⁻¹": 707, "quartiles_cm⁻¹": [320, 540, 1050]}]}], "bonds_by_method_Å": {"mean from P#1 to O#2, O#3, O#4 and O#5": {"r²SCAN": 1.534, "HSE06": 1.532, "PBEsol": 1.544, "RPBE": 1.544}}, "host_crystal": {"primitive_cell_Å": ["3.2906 3.2906 2.9854", "-3.2906 -3.2906 2.9854", "3.2906 -3.2906 -2.9854"], "supercell_matrices": {"96 sites": [[-2, 0, 0], [0, 0, -2], [-2, -2, -2]]}}, "run_times": ["r²SCAN relaxation, force constants and local modes, in VASP, in the small cell (95 atoms): 8,294 s on 16 vCPUs (AMD EPYC).", "HSE06 relaxation and displacements, in VASP, in the small cell (95 atoms): 4,174 s on 32 vCPUs (Intel Xeon).", "PBEsol relaxation and displacements, in VASP, in the small cell (95 atoms): 2,494 s on 16 vCPUs (AMD EPYC).", "RPBE relaxation and displacements, in VASP, in the small cell (95 atoms): 1,415 s on 16 vCPUs (AMD EPYC).", "r²SCAN single point at another spin, in VASP, in the small cell (95 atoms): 350 s on 16 vCPUs (Intel Xeon)."]}